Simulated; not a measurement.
{"material": "R-3c AlF₃(0001) on Pbcm PbO(100)", "family": "junctions of semiconductors and insulators", "design": {"substrate": "PbO", "film": "AlF3", "fit": 1}, "method": "One abrupt interface between two stoichiometric slabs in vacuum, at 0 K, with the film strained to the substrate. Each crystal was relaxed beforehand in r²SCAN+rVV10 in VASP. The learned potential PET-MAD ranked its faces and endings, and with D3 chose the arrangement, and but for a ferromagnet set the film's thinning and inner displacements and each slab's far face, which DFT holds as they are. r²SCAN+rVV10 in our DFT code (PAW, 480 eV, dipole correction) relaxed up to 6 Å on each side of the interface, and the same atoms of each slab alone, for up to three pairs of endings. The values are those of the pair with the highest work of separation less what its two cuts cost in the potential. Band edges are those of the unstrained bulk crystals in HSE06, plus any spin–orbit shift from r²SCAN in VASP, lined up by the atoms' potentials in each slab's middle, and followed to the interface along any field there.", "check_against_measurements": {"summary": "The valence offsets were compared with published measurements on 103 pairs, whatever face was measured, and the conduction offsets on 40, many of them derived from measured gaps. They were 0.91 and 0.93 eV off (root mean square). Half of the valence offsets were within 0.38 eV, but 19 missed by over 1 eV, and the worst by 3.9 eV. Sorted afterwards, those with a face that is said to be made neutral by a partly filled plane, or with a warning of a field, did no better than predicting no change, and those with a gap of over 6 eV were about 1.2 eV off. The work and the dipole are unchecked. About a fifth of the library was added after this comparison: most of its magnets, ordered alloys and semimetals, every crystal of over 24 atoms, and those with Pr, Nd or a noble gas.", "properties": {"valence offset": {"bar": "missed, with a mean error in a change of 0.92 eV, against a bar of 0.35 and 1.76 for predicting no change", "least_change_taken_as_resolved": "0.95 eV"}, "conduction offset": {"bar": "missed, with a mean error in a change of 0.70 eV, against a bar of 0.35 and 1.42 for predicting no change", "least_change_taken_as_resolved": "0.95 eV"}}}, "known_limit": "Where a line on other endings gives only their values, their warnings weren't printed. Such an ending may have a field, charge in its bands, next to no gap or rearranged atoms, as about half of those in a test of junctions did. Our DFT code often warns that a k-mesh, which is shifted off Γ, lacks the crystal's symmetry. For 107 bulk crystals with that warning, the HSE06 gaps were within 0.1 eV of VASP's. Its effect on the slabs is untested.", "warnings": ["AlF₃'s bare levels, and so the dipole, are those of its partly filled plane, and may be far from a real surface's.", "Nothing tests whether the two crystals would react, or whether this interface could be grown. Other faces, endings or oxygen contents can give very different values."], "caution": "Some of these results are doubtful; see the notes after them.", "substrate": {"formula": "PbO", "space_group": "Pbcm", "lattice_lengths_A": [5.915, 5.502, 4.724], "face": "(100)", "cells_in_the_ending": 1, "outer_planes_before_relaxing": "Pb₂, O₂ at 0.6 Å, O₂ at 2.2 Å, Pb₂ at 2.7 Å", "hse06_gap_eV": 2.9, "spin_orbit_coupling_included": true, "bare_ionisation_energy_eV": 5.44, "bare_electron_affinity_eV": 2.54}, "film": {"formula": "AlF3", "space_group": "R-3c", "lattice_lengths_A": [4.795, 4.795, 12.48], "face": "(0001)", "cells_in_the_ending": 2, "outer_planes_before_relaxing": "F₃, Al₂ at 1.0 Å, F₆ at 2.1 Å", "hse06_gap_eV": 10.75, "spin_orbit_coupling_included": false, "bare_ionisation_energy_eV": 14.52, "bare_electron_affinity_eV": 3.78}, "fit": "4 cells of AlF₃(0001) on 3 of PbO(100), with [11-20] along [001], in 78.0 Å² and 240 atoms; the film is strained by −0.6% and −1.5% in the plane and +0.4% along its normal", "values": {"valence_offset_eV": -8.96, "conduction_offset_eV": -1.12, "work_of_separation_J_per_m2": 0.16, "shortest_distance_across_A": 3.24, "interface_dipole_eV": 0.12, "alignment": "staggered (type II), with the lower conduction edge in AlF₃ and the higher valence edge in PbO"}, "standard_errors": {"work_of_separation_J_per_m2": 0.05, "valence_offset_eV": 0.32, "conduction_offset_eV": 0.32, "interface_dipole_eV": 0.01, "shortest_distance_across_A": 0.1}, "definitions": {"valence_offset_eV": "The film's valence edge less the substrate's.", "conduction_offset_eV": "The film's conduction edge less the substrate's.", "work_of_separation_J_per_m2": "The energy to part the interface into two relaxed slabs, with the film still strained.", "shortest_distance_across_A": "The shortest distance between an atom of the substrate and one of the film.", "interface_dipole_eV": "How far joining raises the film's levels against the substrate's, from where a common vacuum level puts them.", "standard_errors": "Rough allowances for tied endings, a field in a slab or charge in r²SCAN's bands. They aren't statistical, and leave out the method's own error."}, "search": ["the learned potential PET-MAD, with D3's dispersion, relaxed 32 placings of 2 pairs of endings, and has a work of separation of 0.44 J/m² for this one", "PbO ends, before relaxing and in one cell of its face, in Pb₂, O₂ at 0.6 Å, O₂ at 2.2 Å, Pb₂ at 2.7 Å", "AlF₃(0001) is made neutral by a partly filled outer plane, and ends, before relaxing and in 2 cells of its face, in F₃, Al₂ at 1.0 Å, F₆ at 2.1 Å"], "other_endings": ["in the same DFT with AlF₃ ending in F, Al at 1.0 Å, F₅ at 2.1 Å, which ranks 0.02 J/m² behind: valence offset −8.33 eV, conduction offset −0.48 eV, dipole +0.14 eV and work of separation 0.07 J/m²", "another pair of endings ties with the first, in this ranking or in the potential's alone, so its values could have come first"], "bonding": "shortest distance across 3.24 Å (F–Pb, the film's atom first); contacts within 1.17 times their covalent radii and 0.7 Å of both atoms' shortest: none", "structure": {"cell_A": [[4.724, 0.0, 0.0], [0.0, 16.507, 0.0], [0.0, 0.0, 56.0]], "symbols": "Pb Pb O O O O Pb Pb Pb Pb O O O O Pb Pb Pb Pb O O O O Pb Pb Pb Pb O O O O Pb Pb Pb Pb O O O O Pb Pb Pb Pb O O O O Pb Pb Pb Pb O O O O Pb Pb Pb Pb O O O O Pb Pb Pb Pb O O O O Pb Pb Pb Pb O O O O Pb Pb Pb Pb O O O O Pb Pb Pb Pb O O O O Pb Pb F F F Al Al F F F F F F Al Al F F F F F F Al Al F F F F F F Al Al F F F F F F Al Al F F F F F F Al Al F F F F F F Al Al F F F F F F Al Al F F F F F F Al Al F F F F F F Al Al F F F F F F Al Al F F F F F F Al Al F F F F F F Al Al F F F F F F Al Al F F F F F F Al Al F F F F F F Al Al F F F F F F Al Al F F F F F F Al Al F F F", "substrate_atoms": 96, "positions_from_the_learned_potential_A": [[3.55, 2.79, 6.54], [1.19, 5.42, 6.54], [3.56, 4.98, 7.1], [1.19, 3.23, 7.11], [1.19, 0.49, 8.7], [3.56, 2.22, 8.7], [1.2, 2.67, 9.26], [3.56, 0.04, 9.26], [3.54, 2.81, 12.47], [1.18, 5.44, 12.47], [3.54, 5.0, 13.04], [1.18, 3.25, 13.04], [1.18, 0.5, 14.63], [3.54, 2.25, 14.63], [1.18, 2.69, 15.2], [3.54, 0.06, 15.2], [3.54, 2.81, 18.39], [1.18, 5.44, 18.39], [3.54, 5.0, 18.96], [1.18, 3.25, 18.96], [1.18, 0.5, 20.55], [3.54, 2.25, 20.55], [1.18, 2.69, 21.12], [3.54, 0.06, 21.12], [3.54, 2.89, 24.34], [1.18, 5.53, 24.35], [3.55, 5.07, 24.89], [1.19, 3.35, 24.88], [1.17, 0.57, 26.47], [3.54, 2.32, 26.47], [1.17, 2.77, 27.06], [3.56, 0.13, 27.06], [3.55, 8.29, 6.54], [1.19, 10.92, 6.54], [3.56, 10.48, 7.1], [1.19, 8.73, 7.11], [1.19, 5.99, 8.7], [3.56, 7.73, 8.7], [1.2, 8.17, 9.26], [3.56, 5.54, 9.26], [3.54, 8.31, 12.47], [1.18, 10.95, 12.47], [3.54, 10.5, 13.04], [1.18, 8.76, 13.04], [1.18, 6.01, 14.63], [3.54, 7.75, 14.63], [1.18, 8.2, 15.2], [3.54, 5.56, 15.2], [3.54, 8.31, 18.39], [1.18, 10.95, 18.39], [3.54, 10.5, 18.96], [1.18, 8.76, 18.96], [1.18, 6.01, 20.55], [3.54, 7.75, 20.55], [1.18, 8.2, 21.12], [3.54, 5.56, 21.12], [3.54, 8.39, 24.34], [1.18, 11.03, 24.34], [3.56, 10.57, 24.88], [1.2, 8.85, 24.88], [1.2, 6.1, 26.48], [3.57, 7.84, 26.48], [1.16, 8.3, 27.07], [3.54, 5.65, 27.07], [3.55, 13.79, 6.54], [1.19, 16.42, 6.54], [3.56, 15.98, 7.1], [1.19, 14.24, 7.11], [1.19, 11.49, 8.7], [3.56, 13.23, 8.7], [1.2, 13.67, 9.26], [3.56, 11.04, 9.26], [3.54, 13.81, 12.47], [1.18, 16.45, 12.47], [3.54, 16.0, 13.04], [1.18, 14.26, 13.04], [1.18, 11.51, 14.63], [3.54, 13.25, 14.63], [1.18, 13.7, 15.2], [3.54, 11.06, 15.2], [3.54, 13.81, 18.39], [1.18, 16.45, 18.39], [3.54, 16.0, 18.96], [1.18, 14.26, 18.96], [1.18, 11.51, 20.55], [3.54, 13.25, 20.55], [1.18, 13.7, 21.12], [3.54, 11.06, 21.12], [3.54, 13.88, 24.34], [1.18, 0.02, 24.34], [3.55, 16.07, 24.89], [1.19, 14.35, 24.87], [1.2, 11.59, 26.47], [3.56, 13.33, 26.48], [1.18, 13.79, 27.06], [3.55, 11.13, 27.06], [2.1, 7.04, 49.46], [4.02, 9.5, 48.93], [0.79, 11.66, 49.24], [2.32, 6.95, 47.86], [4.68, 10.79, 48.1], [0.95, 9.81, 46.98], [3.25, 10.83, 46.95], [2.89, 8.26, 46.92], [3.28, 5.72, 47.11], [0.84, 6.62, 47.03], [0.44, 12.32, 46.92], [2.35, 9.69, 45.91], [4.69, 5.43, 45.94], [3.78, 9.41, 44.87], [1.42, 8.5, 44.88], [1.79, 11.01, 44.86], [1.41, 5.28, 44.89], [3.74, 4.37, 44.87], [4.17, 6.86, 44.93], [4.69, 8.24, 43.84], [2.31, 12.38, 43.82], [3.24, 11.24, 42.78], [0.88, 12.14, 42.79], [0.48, 9.62, 42.79], [0.88, 7.11, 42.78], [3.24, 8.01, 42.79], [2.84, 5.49, 42.79], [4.68, 11.0, 41.74], [2.32, 6.87, 41.74], [1.4, 10.76, 40.69], [3.76, 9.86, 40.69], [4.17, 12.38, 40.69], [3.76, 6.63, 40.69], [1.4, 5.73, 40.69], [1.81, 8.25, 40.69], [2.32, 9.62, 39.65], [4.68, 5.49, 39.65], [0.88, 4.36, 38.6], [3.24, 5.26, 38.61], [2.84, 11.0, 38.61], [3.24, 8.49, 38.6], [0.88, 9.38, 38.61], [0.48, 6.87, 38.61], [2.32, 12.37, 37.56], [4.68, 8.24, 37.56], [3.76, 12.13, 36.52], [1.4, 11.24, 36.51], [1.81, 5.5, 36.52], [1.4, 8.01, 36.52], [3.76, 7.11, 36.51], [4.17, 9.62, 36.52], [4.68, 11.0, 35.49], [2.32, 6.87, 35.52], [3.19, 5.69, 34.42], [0.88, 6.66, 34.45], [0.47, 12.38, 34.37], [0.87, 9.85, 34.4], [3.25, 10.75, 34.38], [2.87, 8.22, 34.45], [4.67, 5.57, 33.44], [2.32, 9.55, 33.42], [1.4, 5.35, 32.3], [3.86, 4.37, 32.25], [4.12, 6.92, 32.41], [3.69, 9.35, 32.28], [1.44, 8.38, 32.33], [1.76, 10.94, 32.31], [2.3, 12.36, 31.53], [0.03, 8.3, 31.26], [4.7, 7.12, 30.07], [2.29, 12.39, 29.91], [0.39, 9.64, 30.3], [2.1, 15.29, 49.46], [4.02, 1.24, 48.93], [0.79, 3.4, 49.24], [2.32, 15.2, 47.86], [4.68, 2.54, 48.1], [0.95, 1.56, 46.98], [3.25, 2.58, 46.95], [2.89, 0.01, 46.92], [3.28, 13.97, 47.11], [0.84, 14.87, 47.03], [0.44, 4.07, 46.92], [2.35, 1.44, 45.91], [4.69, 13.68, 45.94], [3.78, 1.15, 44.87], [1.42, 0.24, 44.88], [1.79, 2.76, 44.86], [1.41, 13.54, 44.89], [3.74, 12.62, 44.87], [4.17, 15.12, 44.93], [4.69, 16.5, 43.84], [2.31, 4.13, 43.82], [3.24, 2.98, 42.78], [0.88, 3.88, 42.79], [0.48, 1.37, 42.79], [0.88, 15.36, 42.78], [3.24, 16.26, 42.79], [2.84, 13.75, 42.79], [4.68, 2.74, 41.74], [2.32, 15.12, 41.74], [1.4, 2.5, 40.69], [3.76, 1.61, 40.69], [4.17, 4.12, 40.69], [3.76, 14.88, 40.69], [1.4, 13.99, 40.69], [1.81, 16.5, 40.69], [2.32, 1.37, 39.65], [4.68, 13.75, 39.65], [0.88, 12.61, 38.6], [3.24, 13.51, 38.61], [2.84, 2.74, 38.61], [3.24, 0.23, 38.6], [0.88, 1.13, 38.61], [0.48, 15.12, 38.61], [2.32, 4.12, 37.56], [4.68, 16.5, 37.56], [3.76, 3.88, 36.52], [1.4, 2.98, 36.51], [1.81, 13.75, 36.52], [1.4, 16.26, 36.52], [3.76, 15.36, 36.51], [4.17, 1.37, 36.52], [4.68, 2.74, 35.49], [2.32, 15.12, 35.52], [3.19, 13.94, 34.42], [0.87, 14.91, 34.45], [0.48, 4.13, 34.38], [0.87, 1.6, 34.4], [3.25, 2.5, 34.38], [2.86, 16.47, 34.45], [4.66, 13.82, 33.43], [2.33, 1.29, 33.41], [1.38, 13.6, 32.29], [3.84, 12.63, 32.24], [4.1, 15.18, 32.43], [3.71, 1.1, 32.29], [1.45, 0.14, 32.32], [1.77, 2.69, 32.3], [2.32, 4.12, 31.55], [0.03, 0.02, 31.26], [0.08, 15.3, 30.12], [2.31, 4.16, 29.92], [0.31, 1.35, 30.25]], "relaxed_positions_A": [[3.55, 2.79, 6.54], [1.19, 5.42, 6.54], [3.56, 4.98, 7.1], [1.19, 3.23, 7.11], [1.19, 0.49, 8.7], [3.56, 2.22, 8.7], [1.2, 2.67, 9.26], [3.56, 0.04, 9.26], [3.54, 2.81, 12.47], [1.18, 5.44, 12.47], [3.54, 5.0, 13.04], [1.18, 3.25, 13.04], [1.18, 0.5, 14.63], [3.54, 2.25, 14.63], [1.18, 2.69, 15.2], [3.54, 0.06, 15.2], [3.54, 2.81, 18.39], [1.18, 5.44, 18.39], [3.54, 5.0, 18.96], [1.18, 3.25, 18.96], [1.18, 0.5, 20.55], [3.54, 2.25, 20.55], [1.18, 2.69, 21.12], [3.54, 0.06, 21.12], [3.54, 2.85, 24.36], [1.19, 5.47, 24.35], [3.56, 5.03, 24.93], [1.19, 3.29, 24.93], [1.16, 0.53, 26.54], [3.53, 2.29, 26.51], [1.17, 2.73, 27.08], [3.53, 0.12, 27.12], [3.55, 8.29, 6.54], [1.19, 10.92, 6.54], [3.56, 10.48, 7.1], [1.19, 8.73, 7.11], [1.19, 5.99, 8.7], [3.56, 7.73, 8.7], [1.2, 8.17, 9.26], [3.56, 5.54, 9.26], [3.54, 8.31, 12.47], [1.18, 10.95, 12.47], [3.54, 10.5, 13.04], [1.18, 8.76, 13.04], [1.18, 6.01, 14.63], [3.54, 7.75, 14.63], [1.18, 8.2, 15.2], [3.54, 5.56, 15.2], [3.54, 8.31, 18.39], [1.18, 10.95, 18.39], [3.54, 10.5, 18.96], [1.18, 8.76, 18.96], [1.18, 6.01, 20.55], [3.54, 7.75, 20.55], [1.18, 8.2, 21.12], [3.54, 5.56, 21.12], [3.57, 8.36, 24.35], [1.2, 10.98, 24.36], [3.56, 10.55, 24.93], [1.21, 8.8, 24.93], [1.21, 6.05, 26.5], [3.59, 7.8, 26.5], [1.21, 8.23, 27.08], [3.57, 5.62, 27.08], [3.55, 13.79, 6.54], [1.19, 16.42, 6.54], [3.56, 15.98, 7.1], [1.19, 14.24, 7.11], [1.19, 11.49, 8.7], [3.56, 13.23, 8.7], [1.2, 13.67, 9.26], [3.56, 11.04, 9.26], [3.54, 13.81, 12.47], [1.18, 16.45, 12.47], [3.54, 16.0, 13.04], [1.18, 14.26, 13.04], [1.18, 11.51, 14.63], [3.54, 13.25, 14.63], [1.18, 13.7, 15.2], [3.54, 11.06, 15.2], [3.54, 13.81, 18.39], [1.18, 16.45, 18.39], [3.54, 16.0, 18.96], [1.18, 14.26, 18.96], [1.18, 11.51, 20.55], [3.54, 13.25, 20.55], [1.18, 13.7, 21.12], [3.54, 11.06, 21.12], [3.54, 13.86, 24.38], [1.17, -0.03, 24.39], [3.54, 16.04, 24.99], [1.18, 14.3, 24.94], [1.2, 11.53, 26.51], [3.55, 13.28, 26.52], [1.19, 13.72, 27.09], [3.56, 11.09, 27.08], [2.08, 7.03, 49.43], [4.0, 9.49, 48.9], [0.78, 11.65, 49.21], [2.31, 6.95, 47.83], [4.66, 10.79, 48.07], [0.93, 9.81, 46.95], [3.23, 10.83, 46.92], [2.87, 8.26, 46.89], [3.26, 5.72, 47.07], [0.82, 6.62, 46.99], [0.43, 12.32, 46.89], [2.33, 9.69, 45.88], [4.67, 5.43, 45.91], [3.76, 9.41, 44.83], [1.4, 8.5, 44.85], [1.77, 11.01, 44.82], [1.4, 5.28, 44.85], [3.72, 4.37, 44.84], [4.16, 6.86, 44.89], [4.67, 8.24, 43.81], [2.3, 12.38, 43.79], [3.22, 11.24, 42.75], [0.86, 12.13, 42.75], [0.46, 9.62, 42.75], [0.86, 7.11, 42.75], [3.22, 8.01, 42.75], [2.82, 5.49, 42.75], [4.67, 10.99, 41.71], [2.3, 6.87, 41.71], [1.38, 10.76, 40.66], [3.75, 9.86, 40.66], [4.15, 12.37, 40.66], [3.75, 6.63, 40.66], [1.39, 5.73, 40.66], [1.79, 8.25, 40.66], [2.3, 9.62, 39.62], [4.67, 5.49, 39.62], [0.86, 4.36, 38.57], [3.22, 5.26, 38.58], [2.82, 10.99, 38.58], [3.22, 8.48, 38.57], [0.86, 9.38, 38.58], [0.46, 6.87, 38.58], [2.3, 12.37, 37.53], [4.67, 8.24, 37.53], [3.75, 12.13, 36.48], [1.39, 11.23, 36.48], [1.79, 5.5, 36.49], [1.38, 8.0, 36.48], [3.75, 7.11, 36.48], [4.15, 9.62, 36.49], [4.67, 11.0, 35.42], [2.31, 6.86, 35.45], [3.2, 5.7, 34.4], [0.86, 6.63, 34.42], [0.42, 12.38, 34.34], [0.87, 9.85, 34.39], [3.23, 10.73, 34.37], [2.84, 8.23, 34.43], [4.64, 5.57, 33.34], [2.3, 9.55, 33.35], [1.36, 5.31, 32.24], [3.79, 4.39, 32.21], [4.1, 6.93, 32.38], [3.67, 9.35, 32.25], [1.4, 8.38, 32.35], [1.77, 10.97, 32.32], [2.26, 12.34, 31.42], [0.04, 8.38, 31.17], [4.7, 7.17, 30.05], [2.28, 12.36, 29.81], [0.47, 9.78, 30.36], [2.08, 15.29, 49.43], [4.0, 1.24, 48.9], [0.78, 3.4, 49.21], [2.31, 15.2, 47.83], [4.66, 2.54, 48.07], [0.93, 1.56, 46.95], [3.23, 2.58, 46.92], [2.87, 0.01, 46.89], [3.26, 13.97, 47.07], [0.82, 14.87, 46.99], [0.43, 4.07, 46.89], [2.33, 1.43, 45.88], [4.67, 13.68, 45.91], [3.76, 1.15, 44.83], [1.4, 0.24, 44.85], [1.77, 2.76, 44.82], [1.4, 13.53, 44.85], [3.72, 12.62, 44.84], [4.16, 15.12, 44.89], [4.67, 16.49, 43.81], [2.3, 4.13, 43.79], [3.22, 2.98, 42.75], [0.86, 3.88, 42.75], [0.46, 1.37, 42.75], [0.86, 15.36, 42.75], [3.22, 16.26, 42.75], [2.82, 13.75, 42.75], [4.67, 2.74, 41.71], [2.3, 15.12, 41.71], [1.38, 2.5, 40.66], [3.75, 1.61, 40.66], [4.15, 4.12, 40.66], [3.75, 14.88, 40.66], [1.39, 13.99, 40.66], [1.79, 16.5, 40.66], [2.3, 1.37, 39.62], [4.67, 13.75, 39.62], [0.86, 12.61, 38.57], [3.22, 13.51, 38.58], [2.82, 2.74, 38.58], [3.22, 0.23, 38.57], [0.86, 1.13, 38.58], [0.46, 15.12, 38.58], [2.3, 4.12, 37.53], [4.67, 16.5, 37.53], [3.75, 3.88, 36.48], [1.39, 2.98, 36.48], [1.79, 13.75, 36.49], [1.38, 16.26, 36.48], [3.75, 15.36, 36.48], [4.15, 1.37, 36.49], [4.67, 2.75, 35.42], [2.3, 15.11, 35.45], [3.19, 13.95, 34.4], [0.85, 14.88, 34.41], [0.44, 4.14, 34.35], [0.89, 1.61, 34.38], [3.24, 2.49, 34.36], [2.84, 16.49, 34.44], [4.63, 13.82, 33.33], [2.33, 1.3, 33.34], [1.35, 13.55, 32.25], [3.77, 12.64, 32.2], [4.06, 15.17, 32.37], [3.7, 1.08, 32.25], [1.41, 0.14, 32.36], [1.79, 2.7, 32.27], [2.28, 4.1, 31.42], [0.07, 0.04, 31.18], [0.39, 15.25, 30.19], [2.3, 4.14, 29.81], [0.37, 1.42, 30.29]], "largest_force_eV_per_A": 0.139}, "notes_on_the_results": {"warnings": ["The interface has rearranged, moving an atom of F in AlF₃ by 2.1 Å. The work includes that, and another search could end elsewhere."]}, "run_times": ["structure search with the learned potential PET-MAD and D3 (240 atoms): 1,225 s on 16 vCPUs (AMD EPYC).", "r²SCAN+rVV10 potentials and edges of a bulk crystal in our DFT code, 2 runs (8 atoms): 3 to 9 s each on 16 vCPUs (AMD EPYC).", "HSE06 band edges of a bulk crystal in our DFT code, 2 runs (8 atoms): 5 to 10 s each on 16 vCPUs (AMD EPYC, Intel Xeon).", "r²SCAN+rVV10 relaxation of a slab in our DFT code, 5 runs (96 to 240 atoms): 93 to 2,105 s each on 16 vCPUs (AMD EPYC, Intel Xeon).", "r²SCAN+rVV10 single point of a slab in our DFT code, 2 runs (240 atoms): 283 to 533 s each on 60 vCPUs (AMD EPYC, Intel Xeon).", "r²SCAN+rVV10 single point of a slab in our DFT code, 3 runs (96 to 144 atoms): 81 to 100 s each on 16 vCPUs (AMD EPYC, Intel Xeon)."]}